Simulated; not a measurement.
{"series": "Reactions at a model of a siloxane ring of three Si (silica, as cyclo[OSiH2OSiH2OSiH2]), at its Si–O: exchange", "what_changes": "the molecule", "about": "These values are gathered from the members' own records, and the series may have further members that aren't given here. A pair of members is compared in the methods that have both. The methods disagree on it if two put it in opposite orders, each by more than any stated margin, and it's otherwise too close to tell if one is within that margin. Signs are counted likewise. A percentage is null where the mean size is within the margin. Agreement between methods doesn't show that they're right.", "quantities": [{"quantity": "the reaction's enthalpy at 298 K, in kJ/mol", "methods_and_checks": ["Single points in def2-TZVPD in PySCF, on ωB97X-D3(BJ) structures (or in a few cases ωB97X-V's) that the learned potential OrbMol-v2 proposed, with harmonic thermal terms. Each is one reaction of free molecules in the gas, which was listed by rule, and the pair may react faster in another way. Against measurements on small molecules, ωB97M-V missed three of our five marks. Its reaction enthalpies are off by 7 kJ/mol on average (8%) in 27 cases with no transition metal, which passed, and by 20 (24%) in 14 with one, which missed. Its 16 rates of abstraction are off threefold on average, which passed. Its 12 other rates are off twentyfold, and their changes between like cases by 106%, which missed. The worst are its only two of transition metals: Ti(NMe2)4 with NH3 is ten million times too slow, for no known reason, and Fe(CO)4 with H2, which changes spin, 20,000 times too fast. Its 20 activation energies are off by 7 kJ/mol (42%), which missed. In that order CCSD(T), which lacks that Ti case, is off by 6%, 16%, elevenfold, eightfold and 21%. Four more cases have no calculated rate. Nearly all the rates are of silanes and germanes, and none is of Mo, W, Ru, Rh or Ir, nor of an exchange between centres, a silylation, an addition to an oxo or a transfer of O. The second reactant is a small molecule that stands for one site of a surface, and its other groups only cap the bonds that would go on into the solid. It's free in the gas, so it lacks the solid's stiffness, crowding and neighbouring sites, and a cap that bends round and binds can set a value or a trend. Each molecule is taken as a monomer, though some dimerise, as many of Al's do. No site's model was checked against a measurement on a surface. So a small difference between two sites may be chance."], "members": [{"member": "Al(CH3)3 + cyclo[OSiH2OSiH2OSiH2] → Al(OSiH2OSiH2OSiH2CH3)(CH3)2", "note": "In the product the new group has bent back and binds the metal again (Al–O 2.00 Å, order 0.41), which lowers its enthalpy and entropy. A surface may not allow that, unless it's by a neighbouring group of the site itself.", "ωB97M-V": -123.6, "PW6B95-D3(BJ)": -123.4, "PBE0-D3(BJ)": -124.8, "r²SCAN-D4": -126.4}, {"member": "Al(CH3CH(CH3)O)(CH3)2 + cyclo[OSiH2OSiH2OSiH2] → Al(OSiH2OSiH2OSiH2CH3)(CH3CH(CH3)O)(CH3)", "note": "In the product the new group has bent back and binds the metal again (Al–O 1.94 Å, order 0.51), which lowers its enthalpy and entropy. A surface may not allow that, unless it's by a neighbouring group of the site itself.", "ωB97M-V": -131.2, "PW6B95-D3(BJ)": -130.8, "PBE0-D3(BJ)": -132.2, "r²SCAN-D4": -134.0}, {"member": "Al(CH3CH(CH3)O)(CH3)2 + cyclo[OSiH2OSiH2OSiH2] → Al(OSiH2OSiH2OSiH2OCH(CH3)2)(CH3)2", "note": "In the product the new group has bent back and binds the metal again (Al–O 1.96 Å, order 0.43), which lowers its enthalpy and entropy. A surface may not allow that, unless it's by a neighbouring group of the site itself. Its own record has other doubts.", "ωB97M-V": -125.2, "PW6B95-D3(BJ)": -126.4, "PBE0-D3(BJ)": -123.0, "r²SCAN-D4": -124.8}, {"member": "C6H5NH2 + cyclo[OSiH2OSiH2OSiH2] → C6H5NHSiH2OSiH2OSiH2OH", "ωB97M-V": 6.8, "PW6B95-D3(BJ)": 6.2, "PBE0-D3(BJ)": 2.4, "r²SCAN-D4": 6.9}, {"member": "CH3C(O)OH + cyclo[OSiH2OSiH2OSiH2] → CH3C(O)OSiH2OSiH2OSiH2OH", "ωB97M-V": -25.8, "PW6B95-D3(BJ)": -21.9, "PBE0-D3(BJ)": -24.1, "r²SCAN-D4": -26.4}, {"member": "CH3CH2OH + cyclo[OSiH2OSiH2OSiH2] → CH3CH2OSiH2OSiH2OSiH2OH", "ωB97M-V": -31.9, "PW6B95-D3(BJ)": -28.1, "PBE0-D3(BJ)": -32.7, "r²SCAN-D4": -34.3}, {"member": "CH3CH2SH + cyclo[OSiH2OSiH2OSiH2] → CH3CH2SSiH2OSiH2OSiH2OH", "ωB97M-V": 23.5, "PW6B95-D3(BJ)": 21.7, "PBE0-D3(BJ)": 8.9, "r²SCAN-D4": 17.1}, {"member": "H2O + cyclo[OSiH2OSiH2OSiH2] → HOSiH2OSiH2OSiH2OH", "ωB97M-V": -20.7, "PW6B95-D3(BJ)": -16.8, "PBE0-D3(BJ)": -22.1, "r²SCAN-D4": -24.0}, {"member": "HCl + cyclo[OSiH2OSiH2OSiH2] → HOSiH2OSiH2OSiH2Cl", "note": "Its own record has doubts.", "ωB97M-V": -7.0, "PW6B95-D3(BJ)": -6.5, "PBE0-D3(BJ)": -14.2, "r²SCAN-D4": -10.2}, {"member": "HF + cyclo[OSiH2OSiH2OSiH2] → HOSiH2OSiH2OSiH2F", "ωB97M-V": -56.9, "PW6B95-D3(BJ)": -54.3, "PBE0-D3(BJ)": -55.7, "r²SCAN-D4": -61.7}, {"member": "HN(CH3)2 + cyclo[OSiH2OSiH2OSiH2] → CH3N(CH3)SiH2OSiH2OSiH2OH", "ωB97M-V": 12.8, "PW6B95-D3(BJ)": 19.0, "PBE0-D3(BJ)": 6.4, "r²SCAN-D4": 9.4}, {"member": "Hf(CH3)2Cp2 + cyclo[OSiH2OSiH2OSiH2] → Hf(OSiH2OSiH2OSiH2(cyclo[CHCHCHCHCH]))(CH3)2Cp (Cp is cyclopentadienyl, C5H5)", "ωB97M-V": 48.2, "PW6B95-D3(BJ)": 56.2, "PBE0-D3(BJ)": 38.5, "r²SCAN-D4": 39.6}, {"member": "Hf(CH3)2Cp2 + cyclo[OSiH2OSiH2OSiH2] → Hf(OSiH2OSiH2OSiH2CH3)(CH3)Cp2 (Cp is cyclopentadienyl, C5H5)", "ωB97M-V": -109.2, "PW6B95-D3(BJ)": -114.3, "PBE0-D3(BJ)": -112.3, "r²SCAN-D4": -108.7}, {"member": "Hf(CH3O)(MeCp)2(CH3) + cyclo[OSiH2OSiH2OSiH2] → Hf(OSiH2OSiH2OSiH2(cyclo[C(CH3)CHCHCHCH]))(CH3O)(MeCp)(CH3) (MeCp is methylcyclopentadienyl, C6H7)", "note": "Its own record has doubts.", "ωB97M-V": 41.6, "PW6B95-D3(BJ)": 50.3, "PBE0-D3(BJ)": 32.3, "r²SCAN-D4": 34.9}, {"member": "Hf(CH3O)(MeCp)2(CH3) + cyclo[OSiH2OSiH2OSiH2] → Hf(OSiH2OSiH2OSiH2CH3)(CH3O)(MeCp)2 (MeCp is methylcyclopentadienyl, C6H7)", "note": "Its own record has doubts.", "ωB97M-V": -106.3, "PW6B95-D3(BJ)": -112.1, "PBE0-D3(BJ)": -108.0, "r²SCAN-D4": -105.7}, {"member": "Hf(CH3O)(MeCp)2(CH3) + cyclo[OSiH2OSiH2OSiH2] → Hf(OSiH2OSiH2OSiH2OCH3)(MeCp)2(CH3) (MeCp is methylcyclopentadienyl, C6H7)", "note": "Its own record has doubts.", "ωB97M-V": -60.9, "PW6B95-D3(BJ)": -63.2, "PBE0-D3(BJ)": -59.8, "r²SCAN-D4": -52.9}, {"member": "Hf(CH3O)3Cp + cyclo[OSiH2OSiH2OSiH2] → Hf(OSiH2OSiH2OSiH2(cyclo[CHCHCHCHCH]))(CH3O)3 (Cp is cyclopentadienyl, C5H5)", "note": "In the product the new group has bent back and binds the metal again (Hf–O 2.43 Å, order 0.19), which lowers its enthalpy and entropy. A surface may not allow that, unless it's by a neighbouring group of the site itself.", "ωB97M-V": 25.4, "PW6B95-D3(BJ)": 34.0, "PBE0-D3(BJ)": 24.9, "r²SCAN-D4": 25.8}, {"member": "Hf(CH3O)3Cp + cyclo[OSiH2OSiH2OSiH2] → Hf(OSiH2OSiH2OSiH2OCH3)(CH3O)2Cp (Cp is cyclopentadienyl, C5H5)", "note": "In the product the new group has bent back and binds the metal again (Hf–O 2.41 Å, order 0.20), which lowers its enthalpy and entropy. A surface may not allow that, unless it's by a neighbouring group of the site itself. Its own record has other doubts.", "ωB97M-V": -63.4, "PW6B95-D3(BJ)": -56.8, "PBE0-D3(BJ)": -52.2, "r²SCAN-D4": -54.6}, {"member": "Hf(MeCp)2(CH3)2 + cyclo[OSiH2OSiH2OSiH2] → Hf(OSiH2OSiH2OSiH2(cyclo[C(CH3)CHCHCHCH]))(MeCp)(CH3)2 (MeCp is methylcyclopentadienyl, C6H7)", "ωB97M-V": 59.7, "PW6B95-D3(BJ)": 63.5, "PBE0-D3(BJ)": 50.4, "r²SCAN-D4": 52.5}, {"member": "Hf(MeCp)2(CH3)2 + cyclo[OSiH2OSiH2OSiH2] → Hf(OSiH2OSiH2OSiH2CH3)(MeCp)2(CH3) (MeCp is methylcyclopentadienyl, C6H7)", "ωB97M-V": -112.6, "PW6B95-D3(BJ)": -115.7, "PBE0-D3(BJ)": -117.4, "r²SCAN-D4": -113.5}, {"member": "HfCl4 + cyclo[OSiH2OSiH2OSiH2] → Hf(OSiH2OSiH2OSiH2Cl)Cl3", "note": "In the product the new group has bent back and binds the metal again (Hf–O 2.39 Å, order 0.23), which lowers its enthalpy and entropy. A surface may not allow that, unless it's by a neighbouring group of the site itself.", "ωB97M-V": -34.5, "PW6B95-D3(BJ)": -31.1, "PBE0-D3(BJ)": -29.8, "r²SCAN-D4": -24.9}, {"member": "HfCp2Cl2 + cyclo[OSiH2OSiH2OSiH2] → Hf(OSiH2OSiH2OSiH2(cyclo[CHCHCHCHCH]))CpCl2 (Cp is cyclopentadienyl, C5H5)", "ωB97M-V": 38.0, "PW6B95-D3(BJ)": 46.9, "PBE0-D3(BJ)": 29.2, "r²SCAN-D4": 27.8}, {"member": "HfCp2Cl2 + cyclo[OSiH2OSiH2OSiH2] → Hf(OSiH2OSiH2OSiH2Cl)Cp2Cl (Cp is cyclopentadienyl, C5H5)", "ωB97M-V": -11.1, "PW6B95-D3(BJ)": -11.7, "PBE0-D3(BJ)": -10.6, "r²SCAN-D4": -8.5}, {"member": "HfCpCl3 + cyclo[OSiH2OSiH2OSiH2] → Hf(OSiH2OSiH2OSiH2(cyclo[CHCHCHCHCH]))Cl3 (Cp is cyclopentadienyl, C5H5)", "note": "In the product the new group has bent back and binds the metal again (Hf–O 2.36 Å, order 0.27), which lowers its enthalpy and entropy. A surface may not allow that, unless it's by a neighbouring group of the site itself.", "ωB97M-V": 51.1, "PW6B95-D3(BJ)": 57.8, "PBE0-D3(BJ)": 49.3, "r²SCAN-D4": 49.0}, {"member": "HfCpCl3 + cyclo[OSiH2OSiH2OSiH2] → Hf(OSiH2OSiH2OSiH2Cl)CpCl2 (Cp is cyclopentadienyl, C5H5)", "ωB97M-V": -20.9, "PW6B95-D3(BJ)": -22.4, "PBE0-D3(BJ)": -19.8, "r²SCAN-D4": -16.3}, {"member": "HfI4 + cyclo[OSiH2OSiH2OSiH2] → Hf(OSiH2OSiH2OSiH2I)I3", "note": "In the product the new group has bent back and binds the metal again (Hf–I 3.12 Å, order 0.34), which lowers its enthalpy and entropy. A surface may not allow that, unless it's by a neighbouring group of the site itself. Its own record has other doubts.", "ωB97M-V": -25.2, "PW6B95-D3(BJ)": -26.5, "PBE0-D3(BJ)": -26.8, "r²SCAN-D4": -12.8}, {"member": "MoCl5 + cyclo[OSiH2OSiH2OSiH2] → Mo(OSiH2OSiH2OSiH2Cl)Cl4", "note": "In the product the new group has bent back and binds the metal again (Mo–Cl 2.76 Å, order 0.37), which lowers its enthalpy and entropy. A surface may not allow that, unless it's by a neighbouring group of the site itself. Its own record has other doubts.", "ωB97M-V": -52.9, "PW6B95-D3(BJ)": -51.0, "PBE0-D3(BJ)": -47.9, "r²SCAN-D4": -42.6}, {"member": "MoH2Cp2 + cyclo[OSiH2OSiH2OSiH2] → MoH(OSiH2OSiH2OSiH3)Cp2 (Cp is cyclopentadienyl, C5H5)", "note": "Its own record has doubts.", "ωB97M-V": 76.3, "PW6B95-D3(BJ)": 71.2, "PBE0-D3(BJ)": 76.7, "r²SCAN-D4": 73.1}, {"member": "MoO2Br2 + cyclo[OSiH2OSiH2OSiH2] → MoO2(OSiH2OSiH2OSiH2Br)Br", "ωB97M-V": -9.6, "PW6B95-D3(BJ)": -12.5, "PBE0-D3(BJ)": -10.7, "r²SCAN-D4": -5.7}, {"member": "MoOCl4 + cyclo[OSiH2OSiH2OSiH2] → MoO(OSiH2OSiH2OSiH2Cl)Cl3", "note": "In the product the new group has bent back and binds the metal again (Mo–O 2.62 Å, order 0.14), which lowers its enthalpy and entropy. A surface may not allow that, unless it's by a neighbouring group of the site itself.", "ωB97M-V": -49.7, "PW6B95-D3(BJ)": -47.6, "PBE0-D3(BJ)": -43.3, "r²SCAN-D4": -37.5}, {"member": "MoOF4 + cyclo[OSiH2OSiH2OSiH2] → MoO(OSiH2OSiH2OSiH2F)F3", "note": "In the product the new group has bent back and binds the metal again (Mo–F 2.54 Å, order 0.15), which lowers its enthalpy and entropy. A surface may not allow that, unless it's by a neighbouring group of the site itself.", "ωB97M-V": -84.1, "PW6B95-D3(BJ)": -90.1, "PBE0-D3(BJ)": -79.6, "r²SCAN-D4": -82.6}, {"member": "NH3 + cyclo[OSiH2OSiH2OSiH2] → NH2SiH2OSiH2OSiH2OH", "ωB97M-V": 20.7, "PW6B95-D3(BJ)": 25.2, "PBE0-D3(BJ)": 14.1, "r²SCAN-D4": 17.6}, {"member": "Ru(C2H5)Cp(CO)2 + cyclo[OSiH2OSiH2OSiH2] → Ru(OSiH2OSiH2OSiH2CH2CH3)Cp(CO)2 (Cp is cyclopentadienyl, C5H5)", "note": "Its own record has doubts.", "ωB97M-V": 65.1, "PW6B95-D3(BJ)": 67.8, "PBE0-D3(BJ)": 69.8, "r²SCAN-D4": 76.7}, {"member": "Si(CH3)2(N(CH3)2)2 + cyclo[OSiH2OSiH2OSiH2] → Si(CH3)2(N(CH3)2)(OSiH2OSiH2OSiH2N(CH3)2)", "ωB97M-V": -55.4, "PW6B95-D3(BJ)": -58.6, "PBE0-D3(BJ)": -56.1, "r²SCAN-D4": -53.6}, {"member": "Si(CH3)3(N(CH3)2) + cyclo[OSiH2OSiH2OSiH2] → Si(CH3)3(OSiH2OSiH2OSiH2N(CH3)2)", "ωB97M-V": -52.5, "PW6B95-D3(BJ)": -57.7, "PBE0-D3(BJ)": -54.3, "r²SCAN-D4": -52.1}, {"member": "Si(CH3)3(NHSi(CH3)3) + cyclo[OSiH2OSiH2OSiH2] → Si(CH3)3(NHSiH2OSiH2OSiH2OSi(CH3)3)", "ωB97M-V": -55.6, "PW6B95-D3(BJ)": -56.1, "PBE0-D3(BJ)": -60.6, "r²SCAN-D4": -56.9}, {"member": "Si(CH3)3(OCH3) + cyclo[OSiH2OSiH2OSiH2] → Si(CH3)3(OSiH2OSiH2OSiH2OCH3)", "ωB97M-V": -43.4, "PW6B95-D3(BJ)": -44.5, "PBE0-D3(BJ)": -45.3, "r²SCAN-D4": -43.7}, {"member": "Si(OCH3)3(CH2CH2CH3) + cyclo[OSiH2OSiH2OSiH2] → Si(OCH3)2(CH2CH2CH3)(OSiH2OSiH2OSiH2OCH3)", "note": "Its own record has doubts.", "ωB97M-V": -56.9, "PW6B95-D3(BJ)": -56.4, "PBE0-D3(BJ)": -55.4, "r²SCAN-D4": -56.1}, {"member": "SiCl(CH3)3 + cyclo[OSiH2OSiH2OSiH2] → Si(CH3)3(OSiH2OSiH2OSiH2Cl)", "note": "Its own record has doubts.", "ωB97M-V": -22.6, "PW6B95-D3(BJ)": -23.4, "PBE0-D3(BJ)": -24.9, "r²SCAN-D4": -22.6}, {"member": "SiCl3(CH2CH2CH3) + cyclo[OSiH2OSiH2OSiH2] → SiCl2(CH2CH2CH3)(OSiH2OSiH2OSiH2Cl)", "note": "Its own record has doubts.", "ωB97M-V": -45.3, "PW6B95-D3(BJ)": -47.2, "PBE0-D3(BJ)": -46.8, "r²SCAN-D4": -44.5}, {"member": "WCl5 + cyclo[OSiH2OSiH2OSiH2] → W(OSiH2OSiH2OSiH2Cl)Cl4", "note": "In the product the new group has bent back and binds the metal again (W–Cl 2.69 Å, order 0.32), which lowers its enthalpy and entropy. A surface may not allow that, unless it's by a neighbouring group of the site itself. Its own record has other doubts.", "ωB97M-V": -64.7, "PW6B95-D3(BJ)": -62.8, "PBE0-D3(BJ)": -59.0, "r²SCAN-D4": -53.5}, {"member": "WF6 + cyclo[OSiH2OSiH2OSiH2] → W(OSiH2OSiH2OSiH2F)F5", "note": "Its own record has doubts.", "ωB97M-V": -68.5, "PW6B95-D3(BJ)": -77.2, "PBE0-D3(BJ)": -69.0, "r²SCAN-D4": -66.6}], "agreement": {"margin": 4.0, "all methods": {"on_each_member's_sign": {"agree": 41, "disagree": 0, "too_close_to_tell": 1}, "on_each_pair's_order": {"agree": 786, "disagree": 12, "too_close_to_tell": 63}}, "PW6B95-D3(BJ) against ωB97M-V": {"on_each_member's_sign": {"agree": 42, "disagree": 0}, "on_each_pair's_order": {"agree": 808, "disagree": 0, "too_close_to_tell": 53}, "mean_difference": 0.74, "mean_absolute_difference_as_percent_of_the_mean_size": 6.8, "mean_absolute_difference_in_changes_between_members_as_percent_of_their_mean_size": 8.0}, "PBE0-D3(BJ) against ωB97M-V": {"on_each_member's_sign": {"agree": 41, "disagree": 0, "too_close_to_tell": 1}, "on_each_pair's_order": {"agree": 800, "disagree": 1, "too_close_to_tell": 60}, "mean_difference": -1.36, "mean_absolute_difference_as_percent_of_the_mean_size": 7.3, "mean_absolute_difference_in_changes_between_members_as_percent_of_their_mean_size": 8.8}, "r²SCAN-D4 against ωB97M-V": {"on_each_member's_sign": {"agree": 42, "disagree": 0}, "on_each_pair's_order": {"agree": 792, "disagree": 5, "too_close_to_tell": 64}, "mean_difference": 0.74, "mean_absolute_difference_as_percent_of_the_mean_size": 8.1, "mean_absolute_difference_in_changes_between_members_as_percent_of_their_mean_size": 10.1}}}, {"quantity": "the enthalpy of the fastest path's highest saddle over the free reactants at 298 K, in kJ/mol", "methods_and_checks": ["Single points in def2-TZVPD in PySCF, on ωB97X-D3(BJ) structures (or in a few cases ωB97X-V's) that the learned potential OrbMol-v2 proposed, with harmonic thermal terms. Each is one reaction of free molecules in the gas, which was listed by rule, and the pair may react faster in another way. Against measurements on small molecules, ωB97M-V missed three of our five marks. Its reaction enthalpies are off by 7 kJ/mol on average (8%) in 27 cases with no transition metal, which passed, and by 20 (24%) in 14 with one, which missed. Its 16 rates of abstraction are off threefold on average, which passed. Its 12 other rates are off twentyfold, and their changes between like cases by 106%, which missed. The worst are its only two of transition metals: Ti(NMe2)4 with NH3 is ten million times too slow, for no known reason, and Fe(CO)4 with H2, which changes spin, 20,000 times too fast. Its 20 activation energies are off by 7 kJ/mol (42%), which missed. In that order CCSD(T), which lacks that Ti case, is off by 6%, 16%, elevenfold, eightfold and 21%. Four more cases have no calculated rate. Nearly all the rates are of silanes and germanes, and none is of Mo, W, Ru, Rh or Ir, nor of an exchange between centres, a silylation, an addition to an oxo or a transfer of O. The second reactant is a small molecule that stands for one site of a surface, and its other groups only cap the bonds that would go on into the solid. It's free in the gas, so it lacks the solid's stiffness, crowding and neighbouring sites, and a cap that bends round and binds can set a value or a trend. Each molecule is taken as a monomer, though some dimerise, as many of Al's do. No site's model was checked against a measurement on a surface. So a small difference between two sites may be chance."], "members": [{"member": "Al(CH3)3 + cyclo[OSiH2OSiH2OSiH2] → Al(OSiH2OSiH2OSiH2CH3)(CH3)2", "ωB97M-V": 22.6, "PW6B95-D3(BJ)": 17.4, "PBE0-D3(BJ)": 14.3, "r²SCAN-D4": 15.2}, {"member": "Al(CH3CH(CH3)O)(CH3)2 + cyclo[OSiH2OSiH2OSiH2] → Al(OSiH2OSiH2OSiH2CH3)(CH3CH(CH3)O)(CH3)", "ωB97M-V": 26.6, "PW6B95-D3(BJ)": 20.2, "PBE0-D3(BJ)": 17.9, "r²SCAN-D4": 20.0}, {"member": "Al(CH3CH(CH3)O)(CH3)2 + cyclo[OSiH2OSiH2OSiH2] → Al(OSiH2OSiH2OSiH2OCH(CH3)2)(CH3)2", "note": "Its own record has doubts.", "ωB97M-V": -86.4, "PW6B95-D3(BJ)": -89.2, "PBE0-D3(BJ)": -87.6, "r²SCAN-D4": -86.9}, {"member": "C6H5NH2 + cyclo[OSiH2OSiH2OSiH2] → C6H5NHSiH2OSiH2OSiH2OH", "ωB97M-V": 114.4, "PW6B95-D3(BJ)": 119.6, "PBE0-D3(BJ)": 109.1, "r²SCAN-D4": 112.1}, {"member": "CH3C(O)OH + cyclo[OSiH2OSiH2OSiH2] → CH3C(O)OSiH2OSiH2OSiH2OH", "ωB97M-V": 50.0, "PW6B95-D3(BJ)": 51.8, "PBE0-D3(BJ)": 44.4, "r²SCAN-D4": 42.5}, {"member": "CH3CH2OH + cyclo[OSiH2OSiH2OSiH2] → CH3CH2OSiH2OSiH2OSiH2OH", "ωB97M-V": 80.7, "PW6B95-D3(BJ)": 82.3, "PBE0-D3(BJ)": 74.7, "r²SCAN-D4": 72.1}, {"member": "CH3CH2SH + cyclo[OSiH2OSiH2OSiH2] → CH3CH2SSiH2OSiH2OSiH2OH", "ωB97M-V": 130.7, "PW6B95-D3(BJ)": 125.5, "PBE0-D3(BJ)": 112.3, "r²SCAN-D4": 117.0}, {"member": "H2O + cyclo[OSiH2OSiH2OSiH2] → HOSiH2OSiH2OSiH2OH", "ωB97M-V": 101.9, "PW6B95-D3(BJ)": 102.8, "PBE0-D3(BJ)": 96.8, "r²SCAN-D4": 94.7}, {"member": "HCl + cyclo[OSiH2OSiH2OSiH2] → HOSiH2OSiH2OSiH2Cl", "note": "Its own record has doubts.", "ωB97M-V": 79.8, "PW6B95-D3(BJ)": 78.1, "PBE0-D3(BJ)": 69.8, "r²SCAN-D4": 73.6}, {"member": "HF + cyclo[OSiH2OSiH2OSiH2] → HOSiH2OSiH2OSiH2F", "ωB97M-V": 62.1, "PW6B95-D3(BJ)": 62.5, "PBE0-D3(BJ)": 59.6, "r²SCAN-D4": 54.4}, {"member": "HN(CH3)2 + cyclo[OSiH2OSiH2OSiH2] → CH3N(CH3)SiH2OSiH2OSiH2OH", "ωB97M-V": 79.9, "PW6B95-D3(BJ)": 85.6, "PBE0-D3(BJ)": 73.5, "r²SCAN-D4": 73.3}, {"member": "Hf(CH3)2Cp2 + cyclo[OSiH2OSiH2OSiH2] → Hf(OSiH2OSiH2OSiH2(cyclo[CHCHCHCHCH]))(CH3)2Cp (Cp is cyclopentadienyl, C5H5)", "note": "The highest saddle is also held by another of the model's groups (Hf–H 2.26 Å, order 0.17). Unless that is a neighbouring group of the site itself, a surface may not offer it, so the saddle may lie too low.", "ωB97M-V": 158.6, "PW6B95-D3(BJ)": 145.4, "PBE0-D3(BJ)": 148.5, "r²SCAN-D4": 150.4}, {"member": "Hf(CH3)2Cp2 + cyclo[OSiH2OSiH2OSiH2] → Hf(OSiH2OSiH2OSiH2CH3)(CH3)Cp2 (Cp is cyclopentadienyl, C5H5)", "ωB97M-V": 68.2, "PW6B95-D3(BJ)": 53.3, "PBE0-D3(BJ)": 68.9, "r²SCAN-D4": 77.2}, {"member": "Hf(CH3O)(MeCp)2(CH3) + cyclo[OSiH2OSiH2OSiH2] → Hf(OSiH2OSiH2OSiH2(cyclo[C(CH3)CHCHCHCH]))(CH3O)(MeCp)(CH3) (MeCp is methylcyclopentadienyl, C6H7)", "note": "Its own record has doubts.", "ωB97M-V": 156.3, "PW6B95-D3(BJ)": 152.0, "PBE0-D3(BJ)": 150.4, "r²SCAN-D4": 150.7}, {"member": "Hf(CH3O)(MeCp)2(CH3) + cyclo[OSiH2OSiH2OSiH2] → Hf(OSiH2OSiH2OSiH2CH3)(CH3O)(MeCp)2 (MeCp is methylcyclopentadienyl, C6H7)", "note": "Its own record has doubts.", "ωB97M-V": 79.0, "PW6B95-D3(BJ)": 67.7, "PBE0-D3(BJ)": 83.0, "r²SCAN-D4": 87.3}, {"member": "Hf(CH3O)(MeCp)2(CH3) + cyclo[OSiH2OSiH2OSiH2] → Hf(OSiH2OSiH2OSiH2OCH3)(MeCp)2(CH3) (MeCp is methylcyclopentadienyl, C6H7)", "note": "Its own record has doubts.", "ωB97M-V": -6.1, "PW6B95-D3(BJ)": -12.3, "PBE0-D3(BJ)": 0.3, "r²SCAN-D4": 8.4}, {"member": "Hf(CH3O)3Cp + cyclo[OSiH2OSiH2OSiH2] → Hf(OSiH2OSiH2OSiH2(cyclo[CHCHCHCHCH]))(CH3O)3 (Cp is cyclopentadienyl, C5H5)", "ωB97M-V": 122.9, "PW6B95-D3(BJ)": 121.0, "PBE0-D3(BJ)": 118.6, "r²SCAN-D4": 117.3}, {"member": "Hf(CH3O)3Cp + cyclo[OSiH2OSiH2OSiH2] → Hf(OSiH2OSiH2OSiH2OCH3)(CH3O)2Cp (Cp is cyclopentadienyl, C5H5)", "note": "Its own record has doubts.", "ωB97M-V": -41.9, "PW6B95-D3(BJ)": -41.5, "PBE0-D3(BJ)": -35.2, "r²SCAN-D4": -34.2}, {"member": "Hf(MeCp)2(CH3)2 + cyclo[OSiH2OSiH2OSiH2] → Hf(OSiH2OSiH2OSiH2(cyclo[C(CH3)CHCHCHCH]))(MeCp)(CH3)2 (MeCp is methylcyclopentadienyl, C6H7)", "note": "The highest saddle is also held by another of the model's groups (Hf–H 2.21 Å, order 0.23). Unless that is a neighbouring group of the site itself, a surface may not offer it, so the saddle may lie too low.", "ωB97M-V": 179.8, "PW6B95-D3(BJ)": 171.1, "PBE0-D3(BJ)": 175.0, "r²SCAN-D4": 178.1}, {"member": "Hf(MeCp)2(CH3)2 + cyclo[OSiH2OSiH2OSiH2] → Hf(OSiH2OSiH2OSiH2CH3)(MeCp)2(CH3) (MeCp is methylcyclopentadienyl, C6H7)", "ωB97M-V": 64.7, "PW6B95-D3(BJ)": 46.2, "PBE0-D3(BJ)": 66.2, "r²SCAN-D4": 76.6}, {"member": "HfCl4 + cyclo[OSiH2OSiH2OSiH2] → Hf(OSiH2OSiH2OSiH2Cl)Cl3", "ωB97M-V": 38.9, "PW6B95-D3(BJ)": 37.2, "PBE0-D3(BJ)": 38.3, "r²SCAN-D4": 44.4}, {"member": "HfCp2Cl2 + cyclo[OSiH2OSiH2OSiH2] → Hf(OSiH2OSiH2OSiH2(cyclo[CHCHCHCHCH]))CpCl2 (Cp is cyclopentadienyl, C5H5)", "note": "The highest saddle is also held by another of the model's groups (Hf–H 2.18 Å, order 0.21). Unless that is a neighbouring group of the site itself, a surface may not offer it, so the saddle may lie too low.", "ωB97M-V": 146.6, "PW6B95-D3(BJ)": 133.0, "PBE0-D3(BJ)": 137.6, "r²SCAN-D4": 140.4}, {"member": "HfCp2Cl2 + cyclo[OSiH2OSiH2OSiH2] → Hf(OSiH2OSiH2OSiH2Cl)Cp2Cl (Cp is cyclopentadienyl, C5H5)", "ωB97M-V": 85.4, "PW6B95-D3(BJ)": 76.0, "PBE0-D3(BJ)": 88.5, "r²SCAN-D4": 97.0}, {"member": "HfCpCl3 + cyclo[OSiH2OSiH2OSiH2] → Hf(OSiH2OSiH2OSiH2(cyclo[CHCHCHCHCH]))Cl3 (Cp is cyclopentadienyl, C5H5)", "note": "The highest saddle is also held by another of the model's groups (Hf–H 2.22 Å, order 0.22). Unless that is a neighbouring group of the site itself, a surface may not offer it, so the saddle may lie too low.", "ωB97M-V": 147.0, "PW6B95-D3(BJ)": 134.9, "PBE0-D3(BJ)": 135.9, "r²SCAN-D4": 136.9}, {"member": "HfCpCl3 + cyclo[OSiH2OSiH2OSiH2] → Hf(OSiH2OSiH2OSiH2Cl)CpCl2 (Cp is cyclopentadienyl, C5H5)", "ωB97M-V": 47.5, "PW6B95-D3(BJ)": 43.3, "PBE0-D3(BJ)": 48.0, "r²SCAN-D4": 54.8}, {"member": "HfI4 + cyclo[OSiH2OSiH2OSiH2] → Hf(OSiH2OSiH2OSiH2I)I3", "note": "Its own record has doubts.", "ωB97M-V": 53.4, "PW6B95-D3(BJ)": 45.7, "PBE0-D3(BJ)": 48.4, "r²SCAN-D4": 63.8}, {"member": "MoCl5 + cyclo[OSiH2OSiH2OSiH2] → Mo(OSiH2OSiH2OSiH2Cl)Cl4", "note": "Its own record has doubts.", "ωB97M-V": 44.5, "PW6B95-D3(BJ)": 39.5, "PBE0-D3(BJ)": 43.2, "r²SCAN-D4": 50.3}, {"member": "MoH2Cp2 + cyclo[OSiH2OSiH2OSiH2] → MoH(OSiH2OSiH2OSiH3)Cp2 (Cp is cyclopentadienyl, C5H5)", "note": "Its own record has doubts.", "ωB97M-V": 199.3, "PW6B95-D3(BJ)": 183.9, "PBE0-D3(BJ)": 190.2, "r²SCAN-D4": 188.4}, {"member": "MoO2Br2 + cyclo[OSiH2OSiH2OSiH2] → MoO2(OSiH2OSiH2OSiH2Br)Br", "ωB97M-V": 83.9, "PW6B95-D3(BJ)": 82.0, "PBE0-D3(BJ)": 79.9, "r²SCAN-D4": 87.1}, {"member": "MoOCl4 + cyclo[OSiH2OSiH2OSiH2] → MoO(OSiH2OSiH2OSiH2Cl)Cl3", "ωB97M-V": 61.2, "PW6B95-D3(BJ)": 57.7, "PBE0-D3(BJ)": 61.7, "r²SCAN-D4": 67.5}, {"member": "MoOF4 + cyclo[OSiH2OSiH2OSiH2] → MoO(OSiH2OSiH2OSiH2F)F3", "ωB97M-V": 17.4, "PW6B95-D3(BJ)": 17.0, "PBE0-D3(BJ)": 23.7, "r²SCAN-D4": 20.5}, {"member": "NH3 + cyclo[OSiH2OSiH2OSiH2] → NH2SiH2OSiH2OSiH2OH", "ωB97M-V": 112.0, "PW6B95-D3(BJ)": 113.8, "PBE0-D3(BJ)": 102.8, "r²SCAN-D4": 103.1}, {"member": "Ru(C2H5)Cp(CO)2 + cyclo[OSiH2OSiH2OSiH2] → Ru(OSiH2OSiH2OSiH2CH2CH3)Cp(CO)2 (Cp is cyclopentadienyl, C5H5)", "note": "Its own record has doubts.", "ωB97M-V": 235.0, "PW6B95-D3(BJ)": 230.8, "PBE0-D3(BJ)": 239.3, "r²SCAN-D4": 242.6}, {"member": "Si(CH3)2(N(CH3)2)2 + cyclo[OSiH2OSiH2OSiH2] → Si(CH3)2(N(CH3)2)(OSiH2OSiH2OSiH2N(CH3)2)", "note": "The highest saddle is also held by another of the model's groups (N–Si 2.05 Å, order 0.50). Unless that is a neighbouring group of the site itself, a surface may not offer it, so the saddle may lie too low.", "ωB97M-V": 50.3, "PW6B95-D3(BJ)": 44.1, "PBE0-D3(BJ)": 46.8, "r²SCAN-D4": 53.9}, {"member": "Si(CH3)3(N(CH3)2) + cyclo[OSiH2OSiH2OSiH2] → Si(CH3)3(OSiH2OSiH2OSiH2N(CH3)2)", "ωB97M-V": 89.3, "PW6B95-D3(BJ)": 87.4, "PBE0-D3(BJ)": 88.9, "r²SCAN-D4": 92.9}, {"member": "Si(CH3)3(NHSi(CH3)3) + cyclo[OSiH2OSiH2OSiH2] → Si(CH3)3(NHSiH2OSiH2OSiH2OSi(CH3)3)", "ωB97M-V": 99.6, "PW6B95-D3(BJ)": 92.2, "PBE0-D3(BJ)": 98.3, "r²SCAN-D4": 105.0}, {"member": "Si(CH3)3(OCH3) + cyclo[OSiH2OSiH2OSiH2] → Si(CH3)3(OSiH2OSiH2OSiH2OCH3)", "ωB97M-V": 90.6, "PW6B95-D3(BJ)": 87.6, "PBE0-D3(BJ)": 91.1, "r²SCAN-D4": 94.4}, {"member": "Si(OCH3)3(CH2CH2CH3) + cyclo[OSiH2OSiH2OSiH2] → Si(OCH3)2(CH2CH2CH3)(OSiH2OSiH2OSiH2OCH3)", "note": "The highest saddle is also held by another of the model's groups (O–Si 2.01 Å, order 0.42). Unless that is a neighbouring group of the site itself, a surface may not offer it, so the saddle may lie too low. Its own record has other doubts.", "ωB97M-V": 34.9, "PW6B95-D3(BJ)": 28.3, "PBE0-D3(BJ)": 32.8, "r²SCAN-D4": 38.5}, {"member": "SiCl(CH3)3 + cyclo[OSiH2OSiH2OSiH2] → Si(CH3)3(OSiH2OSiH2OSiH2Cl)", "note": "Its own record has doubts.", "ωB97M-V": 137.8, "PW6B95-D3(BJ)": 134.8, "PBE0-D3(BJ)": 137.8, "r²SCAN-D4": 143.6}, {"member": "SiCl3(CH2CH2CH3) + cyclo[OSiH2OSiH2OSiH2] → SiCl2(CH2CH2CH3)(OSiH2OSiH2OSiH2Cl)", "note": "Its own record has doubts.", "ωB97M-V": 109.1, "PW6B95-D3(BJ)": 106.4, "PBE0-D3(BJ)": 109.6, "r²SCAN-D4": 116.6}, {"member": "WCl5 + cyclo[OSiH2OSiH2OSiH2] → W(OSiH2OSiH2OSiH2Cl)Cl4", "note": "Its own record has doubts.", "ωB97M-V": 28.9, "PW6B95-D3(BJ)": 26.2, "PBE0-D3(BJ)": 30.5, "r²SCAN-D4": 38.7}, {"member": "WF6 + cyclo[OSiH2OSiH2OSiH2] → W(OSiH2OSiH2OSiH2F)F5", "note": "Its own record has doubts.", "ωB97M-V": 67.9, "PW6B95-D3(BJ)": 63.6, "PBE0-D3(BJ)": 75.2, "r²SCAN-D4": 68.3}], "agreement": {"margin": 4.0, "all methods": {"on_each_member's_sign": {"agree": 41, "disagree": 1}, "on_each_pair's_order": {"agree": 777, "disagree": 30, "too_close_to_tell": 54}}, "PW6B95-D3(BJ) against ωB97M-V": {"on_each_member's_sign": {"agree": 42, "disagree": 0}, "on_each_pair's_order": {"agree": 807, "disagree": 5, "too_close_to_tell": 49}, "mean_difference": -4.75, "mean_absolute_difference_as_percent_of_the_mean_size": 6.4, "mean_absolute_difference_in_changes_between_members_as_percent_of_their_mean_size": 9.0}, "PBE0-D3(BJ) against ωB97M-V": {"on_each_member's_sign": {"agree": 41, "disagree": 0, "too_close_to_tell": 1}, "on_each_pair's_order": {"agree": 811, "disagree": 4, "too_close_to_tell": 46}, "mean_difference": -2.75, "mean_absolute_difference_as_percent_of_the_mean_size": 5.5, "mean_absolute_difference_in_changes_between_members_as_percent_of_their_mean_size": 9.4}, "r²SCAN-D4 against ωB97M-V": {"on_each_member's_sign": {"agree": 41, "disagree": 1}, "on_each_pair's_order": {"agree": 798, "disagree": 7, "too_close_to_tell": 56}, "mean_difference": 0.576, "mean_absolute_difference_as_percent_of_the_mean_size": 7.8, "mean_absolute_difference_in_changes_between_members_as_percent_of_their_mean_size": 12.9}}}]}